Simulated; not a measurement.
{"series": "Adsorption of the carboxylic acids, RCOOH, on TiN(111), with a full layer of O in the places of the next N, and H on one O in three", "what_changes": "the group R", "about": "These values are gathered from the members' own records, and the series may have further members that aren't given here. A pair of members is compared in the methods that have both. The methods disagree on it if two put it in opposite orders, each by more than any stated margin, and it's otherwise too close to tell if one is within that margin. Signs are counted likewise. A percentage is null where the mean size is within the margin. Agreement between methods doesn't show that they're right.", "quantities": [{"quantity": "adsorption energy, in eV", "methods_and_checks": ["Plane-wave PAW DFT, with one adsorbate in a periodic slab's cell. A learned potential proposed the poses, r²SCAN+rVV10 relaxed the best, and the other functionals took its lowest structure, which they relaxed again on metals and left as it was elsewhere, so another form may be lower in them. Each value is for the lowest structure found in which the adsorbate stays whole, counted from the clean slab and the free adsorbate, and is negative for binding. A member that reacted in every start, or in effect in its lowest structure, is missing. Reactions weren't searched for and no barrier was calculated, so a member with no remark on a lower product may be only metastable too. Members can also differ in their cell, as each one's coverage shows, and unlike surfaces in their slab's thickness and in how fully they're ended."], "members": [{"member": "HCOOH", "note": "1.1 per nm²; hydrogen-bonded; its class is unchecked against measurements", "r²SCAN+rVV10": -0.94, "rev-vdW-DF2": -0.88, "vdW-DF2": -0.77}, {"member": "AcOH", "note": "1.1 per nm²; hydrogen-bonded; its class is unchecked against measurements", "r²SCAN+rVV10": -0.97, "rev-vdW-DF2": -0.89, "vdW-DF2": -0.79}, {"member": "EtCOOH", "note": "1.1 per nm²; hydrogen-bonded; its class is unchecked against measurements", "r²SCAN+rVV10": -1.05, "rev-vdW-DF2": -0.96, "vdW-DF2": -0.87}, {"member": "tBuCOOH", "note": "1.1 per nm²; hydrogen-bonded; its class is unchecked against measurements", "r²SCAN+rVV10": -1.14, "rev-vdW-DF2": -1.03, "vdW-DF2": -0.93}, {"member": "CF3COOH", "note": "1.1 per nm²; hydrogen-bonded; its class is unchecked against measurements", "r²SCAN+rVV10": -1.08, "rev-vdW-DF2": -0.96, "vdW-DF2": -0.87}], "agreement": {"margin": 0.05, "all methods": {"on_each_member's_sign": {"agree": 5, "disagree": 0}, "on_each_pair's_order": {"agree": 8, "disagree": 0, "too_close_to_tell": 2}}, "rev-vdW-DF2 against r²SCAN+rVV10": {"on_each_member's_sign": {"agree": 5, "disagree": 0}, "on_each_pair's_order": {"agree": 8, "disagree": 0, "too_close_to_tell": 2}, "mean_difference": 0.092, "mean_absolute_difference_as_percent_of_the_mean_size": 8.9, "mean_absolute_difference_in_changes_between_members_as_percent_of_their_mean_size": 29.4}, "vdW-DF2 against r²SCAN+rVV10": {"on_each_member's_sign": {"agree": 5, "disagree": 0}, "on_each_pair's_order": {"agree": 8, "disagree": 0, "too_close_to_tell": 2}, "mean_difference": 0.19, "mean_absolute_difference_as_percent_of_the_mean_size": 18.3, "mean_absolute_difference_in_changes_between_members_as_percent_of_their_mean_size": 21.6}}}]}